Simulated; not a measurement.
{"reaction": "Ru(chd)(CO)2 + C6H5OH → RuH(OC6H5)(chd)(CO)2", "site": "C6H5OH stands for a phenolic hydroxyl. The surface is an oxidised carbon mask, or a resist.", "fragment": "Ru(chd)(CO)2 is a fragment of the precursor Ru(chd)(CO)3, and the cost of making it is left out.", "what": "Oxidative addition. It breaks H–O, and makes Ru–H and Ru–O.", "abbreviations": {"chd": "1,3-cyclohexadiene, C6H8"}, "about": "In area-selective deposition, unwanted growth often starts at a few sites or flaws of the surface that should stay bare. This is one first reaction at such a site, of a precursor, a fragment of one, an inhibitor, a co-reactant or a by-product. The second reactant is a small molecule that stands for one site of a surface, and its other groups only cap the bonds that would go on into the solid. It's free in the gas, so it lacks the solid's stiffness, crowding and neighbouring sites, and a cap that bends round and binds can set a value or a trend. Each molecule is taken as a monomer, though some dimerise, as many of Al's do. The entropies and rates are those of two free molecules, so they don't give a chance of sticking to a surface. The reaction was listed by rule, so the same pair may react faster in another way, and its molecules may never have been made. A complex may be held by a cap, and needn't be the lowest. Formulas show which atoms were joined at the start, and no multiple bonds.", "method": {"program": "PySCF 2.15.1, in Gaussian basis sets with density fitting. Elements beyond Kr have scalar-relativistic core potentials, and lighter ones no relativity.", "search": "The learned potential OrbMol-v2 searched each molecule's shapes, conformers and spins. It sought the path from random guesses with the bonds half made, and by drawing the free molecules together, and followed each saddle down on both sides. Isomers of one complex are taken to interconvert freely.", "structures": "The lowest few forms of each molecule and the lowest path's saddles were relaxed in ωB97X-D3(BJ), in def2-TZVP with def2-SVP on C and H. So were that path's intermediates, and the reactants' complex and the deepest one where the potential binds them by over 34 kJ/mol, in one whole spin. That functional also gave the harmonic vibrations (by finite differences), the dipoles, the Mayer bond orders and the Hirshfeld charges, whose free atoms are spherical, spin-restricted Hartree–Fock ones.", "energies": "Single points on those structures in def2-TZVPD, with no counterpoise correction. ωB97M-V is the main method, and each molecule has the spin that is lowest in it. Open shells are unrestricted, and so is a singlet saddle, pair's complex or molecule with a partly filled d shell, where ωB97X-D3(BJ) finds that lower. Those states were tested for stability only in that functional, from which the others start. The d⁰ molecules of Cr, Ru and Os were tested too, unless a doubt says otherwise, but are taken as open shells only where all four functionals prefer that by 8 kJ/mol or more, since exact exchange favours it. Other singlet molecules are restricted and untested. r²SCAN has no exact exchange, and usually puts barriers too low. Spin–orbit coupling is left out, but for the levels of free O, OH and halogen atoms, which are from separate first-order PBE0 runs in our DFT code.", "thermal_terms": "Ideal gases at 1 bar, of rigid rotors with unscaled harmonic vibrations, each in one conformer. The entropy of modes under about 100 cm⁻¹ is damped by Grimme's formula. All the methods share these terms.", "rates": "Transition-state theory from the free reactants over each saddle, with Eckart's tunnelling. That is in series with their meeting, as hard spheres 5 Å across, and with the products' parting, by detailed balance with such a meeting (or for a single product, with its falling apart at kT/h). They're forward rates, in the limit of high pressure, with any complex in a steady state. An error of 10 kJ/mol changes one eightfold at 300 °C. The shared entropies' error can be tenfold too, and isn't in the spread."}, "known_errors": ["Against measurements on small molecules, ωB97M-V missed three of our five marks. Its reaction enthalpies are off by 7 kJ/mol on average (8%) in 27 cases with no transition metal, which passed, and by 20 (24%) in 14 with one, which missed. Its 16 rates of abstraction are off threefold on average, which passed. Its 12 other rates are off twentyfold, and their changes between like cases by 106%, which missed. The worst are its only two of transition metals: Ti(NMe2)4 with NH3 is ten million times too slow, for no known reason, and Fe(CO)4 with H2, which changes spin, 20,000 times too fast. Its 20 activation energies are off by 7 kJ/mol (42%), which missed. In that order CCSD(T), which lacks that Ti case, is off by 6%, 16%, elevenfold, eightfold and 21%. Four more cases have no calculated rate. Nearly all the rates are of silanes and germanes, and none is of Mo, W, Ru, Rh or Ir, nor of an exchange between centres, a silylation, an addition to an oxo or a transfer of O.", "In 47 random cases with a rate, most of them small, a separate search from other random starts gave one over ten times higher in 1 (2%), by 300,000 times, and over ten times lower in 2.", "DFT refines only the potential's lowest saddle for a stage, unless that fails. ", "No site's model was checked against a measurement on a surface. So a small difference between two sites may be chance."], "molecules": {"Ru(chd)(CO)2": {"spin": "singlet", "charges_e": ["Ru +0.30"], "dipole_D": 2.56, "symmetry_number": 1}, "C6H5OH": {"spin": "singlet", "reacting_bonds": ["H–O 0.96 Å, order 0.96"], "dipole_D": 1.35, "symmetry_number": 1}, "RuH(OC6H5)(chd)(CO)2": {"spin": "singlet", "reacting_bonds": ["Ru–H 1.55 Å, order 0.92", "Ru–O 1.98 Å, order 0.55"], "charges_e": ["Ru +0.34"], "dipole_D": 3.92, "symmetry_number": 1}}, "the_parted_bond_in_the_product": "H–O 2.96 Å, order 0.00", "reaction_enthalpy_at_298_K_kJ_mol": {"ωB97M-V": -23.3, "PW6B95-D3(BJ)": -13.2, "PBE0-D3(BJ)": -12.3, "r²SCAN-D4": -36.6, "range": "24.3 kJ/mol, 114% of their mean size", "signs": "agree"}, "of_which_zero_point_kJ_mol": -5.2, "reaction_entropy_at_298_K_J_mol_K": -173.5, "ωB97M-V_reaction_free_energy_at_1_bar_kJ_mol": {"100 °C": 42.5, "200 °C": 61.3, "300 °C": 79.9, "400 °C": 98.6}, "paths": [{"whole_spin": "singlet", "tries": 312, "path": "The lowest found. A lower one may exist.", "stages": [{"saddle_between": "the reactants' complex and the product, by descents on the potential, whose saddle is like this one", "imaginary_mode_cm-1": "1159i", "enthalpy_over_the_free_reactants_at_298_K_kJ_mol": {"ωB97M-V": 70.9, "PW6B95-D3(BJ)": 83.9, "PBE0-D3(BJ)": 79.3, "r²SCAN-D4": 66.3, "range": "17.6 kJ/mol, 23% of their mean size", "signs": "agree"}, "of_which_zero_point_kJ_mol": -9.3, "entropy_at_298_K_J_mol_K": -190.3, "parting": ["H–O 1.51 Å, order 0.22"], "forming": ["Ru–H 1.61 Å, order 0.61", "Ru–O 2.18 Å, order 0.46"], "charge_on_the_first_reactants_atoms_e": 0.26, "structure_Å": "Ru 0.00 0.00 0.00; C 0.27 1.09 1.80; H 1.14 0.89 2.44; C -0.94 0.33 1.92; H -1.03 -0.49 2.63; C -1.92 0.61 0.94; H -2.76 -0.09 0.88; C -2.23 2.05 0.54; H -2.78 2.05 -0.42; H -2.91 2.49 1.28; C -0.94 2.88 0.43; H -0.95 3.72 1.14; H -0.84 3.33 -0.57; C 0.29 2.01 0.70; H 1.25 2.50 0.49; C 1.83 -0.25 -0.48; O 2.94 -0.35 -0.74; C -0.64 0.55 -1.81; O -1.01 0.85 -2.84; O -0.46 -2.10 -0.36; H 0.34 -1.40 0.71; C -1.70 -2.45 0.06; C -1.92 -2.94 1.36; H -1.07 -3.03 2.04; C -3.20 -3.32 1.76; H -3.36 -3.69 2.77; C -4.28 -3.22 0.88; H -5.29 -3.51 1.20; C -4.06 -2.75 -0.42; H -4.90 -2.68 -1.12; C -2.79 -2.37 -0.83; H -2.61 -1.99 -1.84"}], "lowest_complexes_found": [{"what": "the reactants' complex", "enthalpy_over_the_free_reactants_at_298_K_kJ_mol": {"ωB97M-V": -72.8, "PW6B95-D3(BJ)": -66.0, "PBE0-D3(BJ)": -71.7, "r²SCAN-D4": -72.8, "range": "6.8 kJ/mol, 10% of their mean size", "signs": "agree"}, "entropy_at_298_K_J_mol_K": -185.9, "parting": ["H–O 0.97 Å, order 0.95"], "forming": ["Ru–H 3.66 Å, order 0.00", "Ru–O 3.87 Å, order 0.00"], "other_bonds_between_the_two": ["Ru–C 2.74 Å, order 0.15", "Ru–C 2.54 Å, order 0.22"], "charge_on_the_first_reactants_atoms_e": -0.1}]}], "rates": {"°C": [100, 200, 300, 400], "log10_rate_constant_cm3_per_molecule_and_s": {"ωB97M-V": [-26.0, -24.0, -22.7, -21.7], "PW6B95-D3(BJ)": [-27.8, -25.5, -23.9, -22.7], "PBE0-D3(BJ)": [-27.2, -24.9, -23.4, -22.4], "r²SCAN-D4": [-25.4, -23.5, -22.3, -21.4], "range": [2.4, 2.0, 1.6, 1.3]}, "ωB97M-V_log10_chance_per_collision": [-16.4, -14.5, -13.2, -12.3], "ωB97M-V_limited_at_300_°C_by": "a saddle", "ωB97M-V_tunnelling_factor_at_the_highest_saddle": [2.6, 1.8, 1.5, 1.3]}, "run_times": ["search over shapes, conformers and spins, with the learned potential OrbMol-v2, 2 runs (13 to 19 atoms): 37 to 74 s each on 4 vCPUs (AMD EPYC).", "ωB97X-D3(BJ) relaxations and vibrations, and single points in four functionals, in PySCF (19 atoms): 1,998 s on 8 vCPUs (AMD EPYC).", "ωB97X-D3(BJ) relaxations and vibrations, and single points in four functionals, in PySCF (13 atoms): 454 s on 4 vCPUs (Intel Xeon).", "search over shapes, conformers and spins, with the learned potential OrbMol-v2 (32 atoms): 340 s on 16 vCPUs (AMD EPYC).", "ωB97X-D3(BJ) relaxations and vibrations, and single points in four functionals, in PySCF (32 atoms): 9,626 s on 16 vCPUs (AMD EPYC).", "search for a reaction's path, with the learned potential OrbMol-v2, 3 runs (32 atoms): 1,474 to 2,007 s each on 16 vCPUs (AMD EPYC).", "ωB97X-D3(BJ) saddle search and vibrations, and single points in four functionals, in PySCF (32 atoms): 6,272 s on 16 vCPUs (AMD EPYC).", "ωB97X-D3(BJ) relaxation of a complex, its vibrations, and single points in four functionals, in PySCF (32 atoms): 11,357 s on 16 vCPUs (AMD EPYC)."]}